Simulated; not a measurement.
{"material": "Fddd RuAl₂(111) on F-43m GaSb(110)", "family": "junctions of semiconductors and insulators", "design": {"substrate": "GaSb", "film": "RuAl2", "fit": 1}, "method": "One abrupt interface between two stoichiometric slabs in vacuum, at 0 K, with the film strained to the substrate. Indices are on the axes of each space group's standard setting. Each crystal was relaxed beforehand in r²SCAN+rVV10 in VASP. The learned potential PET-MAD ranked its faces and endings, and with D3 chose the arrangement, and but for magnetic metals and some other magnets set the film's thinning and inner displacements and each slab's far face, which DFT holds as they are. r²SCAN+rVV10 in our DFT code (PAW, 480 eV, dipole correction) relaxed up to 6 Å on each side of the interface, and the same atoms of each slab alone, for up to three pairs of endings. The values are those of the pair with the highest work of separation less the cost of its two cuts, which is the potential's less what the bare slabs gain in DFT. Band edges are those of the unstrained bulk crystals in HSE06, plus any spin–orbit shift from r²SCAN in VASP, lined up by the atoms' potentials in each slab's middle, and followed to the interface along any field there.", "check_against_measurements": {"summary": "The valence offsets were compared with published measurements on 103 pairs, whatever face was measured, and the conduction offsets on 40, many of them derived from measured gaps. They were 0.91 and 0.93 eV off (root mean square). Half of the valence offsets were within 0.38 eV, but 19 missed by over 1 eV, and the worst by 3.9 eV. Sorted afterwards, those with a face that is said to be made neutral by a partly filled plane, or with a warning of a field, did no better than predicting no change, and those with a gap of over 6 eV were about 1.2 eV off. The work and the dipole are unchecked. About a fifth of the library was added after this comparison: most of its magnets, ordered alloys and semimetals, every crystal of over 24 atoms, and those with Pr, Nd or a noble gas.", "properties": {"valence offset": {"bar": "missed, with a mean error in a change of 0.92 eV, against a bar of 0.35 and 1.76 for predicting no change", "least_change_taken_as_resolved": "0.95 eV"}, "conduction offset": {"bar": "missed, with a mean error in a change of 0.70 eV, against a bar of 0.35 and 1.42 for predicting no change", "least_change_taken_as_resolved": "0.95 eV"}}}, "known_limit": "Our DFT code often warns that a k-mesh, which is shifted off Γ, lacks the crystal's symmetry. For 107 bulk crystals with that warning, the HSE06 gaps were within 0.1 eV of VASP's. Its effect on the slabs is untested.", "warnings": ["Nothing tests how far the two crystals would react in time, or whether this interface could be grown. Other faces, endings or oxygen contents can give very different values."], "caution": "Some of these results are doubtful; see the notes after them.", "substrate": {"formula": "GaSb", "space_group": "F-43m", "lattice_lengths_A": [6.11, 6.11, 6.11], "face": "(110)", "cells_in_the_ending": 1, "outer_planes_before_relaxing": "GaSb, GaSb at 2.2 Å", "on_the_relaxed_bare_face": "each element's outermost atom lies at a depth of 0.0 Å for Sb and 0.8 Å for Ga", "hse06_gap_eV": 0.61, "r2scan_rvv10_gap_without_spin_orbit_coupling_eV": 0.49, "spin_orbit_coupling_included": true, "bare_ionisation_energy_eV": 4.57, "bare_electron_affinity_eV": 3.96}, "film": {"formula": "RuAl2", "space_group": "Fddd", "lattice_lengths_A": [4.699, 7.963, 8.772], "face": "(111)", "cells_in_the_ending": 1, "outer_planes_before_relaxing": "Al, RuAl at 1.1 Å, RuAl at 2.3 Å", "on_the_relaxed_bare_face": "each element's outermost atom lies at a depth of 0.0 Å for Al and 1.1 Å for Ru", "note": "The lattice lengths are the unstrained crystal's, and the bare levels the strained film's.", "hse06_gap_eV": 0.59, "r2scan_rvv10_gap_without_spin_orbit_coupling_eV": 0.18, "spin_orbit_coupling_included": true, "bare_ionisation_energy_eV": 3.91, "bare_electron_affinity_eV": 3.31}, "fit": "5 cells of RuAl₂(111) on 4 of GaSb(110), with [2-1-1] along [1-1-2], in 105.6 Å² and 268 atoms; the film is strained by −1.0% and −4.5% in the plane and +2.1% along its normal", "values": {"valence_offset_eV": 0.4, "conduction_offset_eV": 0.38, "work_of_separation_J_per_m2": 1.41, "shortest_distance_across_A": 2.43, "interface_dipole_eV": -0.26, "alignment": "staggered (type II), with the lower conduction edge in GaSb and the higher valence edge in RuAl₂"}, "standard_errors": {"valence_offset_eV": 0.2, "conduction_offset_eV": 0.2, "interface_dipole_eV": 0.2}, "definitions": {"valence_offset_eV": "The film's valence edge less the substrate's.", "conduction_offset_eV": "The film's conduction edge less the substrate's.", "work_of_separation_J_per_m2": "The energy to part the interface into two relaxed slabs, with the film still strained.", "shortest_distance_across_A": "The shortest distance between an atom of the substrate and one of the film.", "interface_dipole_eV": "How far joining raises the film's levels against the substrate's, from where a common vacuum level puts them.", "standard_errors": "Rough allowances for tied endings, a field in a slab, charge in r²SCAN's bands or a semimetal's gap on the k-mesh. They aren't statistical, and leave out the method's own error."}, "search": ["the learned potential PET-MAD, with D3's dispersion, relaxed 32 placings, and has a work of separation of 1.43 J/m² for this one", "GaSb ends, before relaxing and in one cell of its face, in GaSb, GaSb at 2.2 Å", "RuAl₂ ends, before relaxing and in one cell of its face, in Al, RuAl at 1.1 Å, RuAl at 2.3 Å"], "other_endings": [], "bonding": "shortest distance across 2.43 Å (Al–Ga, the film's atom first); contacts within 1.17 times their covalent radii and 0.7 Å of both atoms' shortest: Al–Ga 5.7 per nm² at 2.43–2.78 Å, Ru–Ga 3.8 per nm² at 2.49–2.64 Å, Al–Sb 8.5 per nm² at 2.58–2.97 Å, Ru–Sb 1.9 per nm² at 2.98–3.13 Å", "structure": {"cell_A": [[4.32, 6.11, 0.0], [-12.961, 6.11, 0.0], [0.0, 0.0, 60.48]], "symbols": "Ga Sb Ga Sb Ga Sb Ga Sb Ga Sb Ga Sb Ga Sb Ga Sb Ga Sb Ga Sb Ga Sb Ga Sb Ga Sb Ga Sb Ga Sb Ga Sb Ga Sb Ga Sb Ga Sb Ga Sb Ga Sb Ga Sb Ga Sb Ga Sb Ga Sb Ga Sb Ga Sb Ga Sb Ga Sb Ga Sb Ga Sb Ga Sb Ga Sb Ga Sb Ga Sb Ga Sb Ga Sb Ga Sb Ga Sb Ga Sb Ga Sb Ga Sb Ga Sb Ga Sb Al Al Ru Ru Al Al Al Al Ru Ru Al Al Al Al Ru Ru Al Al Al Al Ru Ru Al Al Al Al Ru Ru Al Al Al Al Ru Ru Al Al Al Al Ru Ru Al Al Al Al Ru Ru Al Al Al Al Ru Ru Al Al Al Al Ru Ru Al Al Al Al Ru Ru Al Al Al Al Ru Ru Al Al Al Al Ru Ru Al Al Al Al Ru Ru Al Al Al Al Ru Ru Al Al Al Al Ru Ru Al Al Al Al Ru Ru Al Al Al Al Ru Ru Al Al Al Al Ru Ru Al Al Al Al Ru Ru Al Al Al Al Ru Ru Al Al Al Al Ru Ru Al Al Al Al Ru Ru Al Al Al Al Ru Ru Al Al Al Al Ru Ru Al Al Al Al Ru Ru Al Al Al Al Ru Ru Al Al Al Al Ru Ru Al Al Al Al Ru Ru Al Al Al Al Ru Ru Al Al", "substrate_atoms": 88, "positions_from_the_learned_potential_A": [[-4.33, 6.57, 8.36], [-6.49, 7.85, 7.58], [-6.48, 9.14, 9.92], [-8.64, 4.57, 10.04], [-8.64, 6.12, 12.19], [-6.48, 7.66, 12.15], [-6.48, 9.16, 14.33], [-8.64, 10.69, 14.33], [-8.64, 6.11, 16.49], [-6.48, 7.64, 16.49], [-6.48, 9.16, 18.65], [-8.64, 10.69, 18.65], [-8.64, 6.11, 20.81], [-6.48, 7.64, 20.81], [-6.48, 9.16, 22.97], [-8.64, 10.69, 22.97], [-8.68, 5.96, 25.29], [-6.54, 7.55, 25.11], [-6.48, 8.96, 27.32], [-8.56, 10.61, 27.23], [-9.02, 4.27, 30.56], [-6.92, 7.08, 29.37], [-0.01, 6.57, 8.36], [-2.17, 7.85, 7.58], [-2.16, 9.14, 9.92], [-4.32, 4.57, 10.04], [-4.32, 6.12, 12.19], [-2.16, 7.66, 12.15], [-6.48, 3.05, 14.33], [-8.64, 4.58, 14.33], [-4.32, 6.11, 16.49], [-2.16, 7.64, 16.49], [-2.16, 9.16, 18.65], [-8.64, 4.58, 18.65], [-4.32, 6.11, 20.81], [-2.16, 7.64, 20.81], [-6.48, 3.05, 22.97], [-8.64, 4.58, 22.97], [-4.34, 6.11, 25.15], [-2.19, 7.65, 25.1], [-2.23, 9.18, 27.24], [-8.75, 4.49, 27.67], [-4.18, 5.31, 30.01], [-1.98, 7.39, 29.18], [-8.65, 6.57, 8.36], [-10.81, 7.85, 7.58], [-10.8, 9.14, 9.92], [-8.64, 10.68, 10.04], [0.0, 0.01, 12.19], [-10.8, 7.66, 12.15], [-10.8, 9.16, 14.33], [0.0, 4.58, 14.33], [0.0, 0.0, 16.49], [-10.8, 7.64, 16.49], [2.16, 3.05, 18.65], [0.0, 4.58, 18.65], [0.0, 0.0, 20.81], [-10.8, 7.64, 20.81], [-10.8, 9.16, 22.97], [0.0, 4.58, 22.97], [-12.93, 6.11, 25.12], [-10.77, 7.6, 25.1], [2.11, 3.23, 27.07], [0.03, 4.8, 27.34], [-12.83, 6.16, 29.24], [-11.02, 7.95, 29.33], [-0.01, 0.46, 8.36], [-2.17, 1.74, 7.58], [-2.16, 3.03, 9.92], [0.0, 4.57, 10.04], [0.0, 6.12, 12.19], [-2.16, 1.55, 12.15], [-2.16, 3.05, 14.33], [-4.32, 4.58, 14.33], [-0.0, 6.11, 16.49], [-2.16, 1.53, 16.49], [-2.16, 3.05, 18.65], [-4.32, 4.58, 18.65], [-0.0, 6.11, 20.81], [-2.16, 1.53, 20.81], [-2.16, 3.05, 22.97], [-4.32, 4.58, 22.97], [0.01, 6.19, 25.1], [-2.12, 1.55, 25.08], [-2.13, 3.28, 27.05], [-4.37, 4.62, 27.36], [0.34, 6.08, 29.82], [-1.92, 1.77, 29.13], [-6.86, 10.13, 52.9], [-5.04, 7.89, 52.31], [-8.94, 4.25, 51.81], [-11.54, 5.5, 50.86], [-6.62, 9.14, 50.58], [-9.27, 5.64, 49.76], [-8.64, 8.08, 49.29], [-6.94, 10.58, 48.45], [-6.39, 8.15, 48.06], [-8.99, 4.58, 47.19], [-8.45, 7.03, 46.85], [-6.76, 9.54, 45.97], [-10.45, 5.86, 45.55], [-4.43, 9.6, 44.68], [-8.22, 10.82, 44.34], [-6.51, 8.45, 43.44], [-5.97, 10.9, 43.1], [-8.6, 7.3, 42.22], [-7.97, 9.74, 41.8], [-10.59, 6.14, 40.92], [-5.74, 9.81, 40.59], [-8.35, 11.1, 39.69], [-7.81, 8.67, 39.35], [-10.44, 5.06, 38.47], [-5.49, 8.72, 38.05], [-8.11, 10.01, 37.17], [-7.58, 7.57, 36.84], [-5.85, 10.13, 35.96], [-9.64, 6.46, 35.56], [-7.93, 8.94, 34.73], [-7.28, 11.37, 34.23], [-5.63, 9.12, 33.41], [-9.32, 5.42, 33.04], [-7.55, 7.92, 32.25], [-7.26, 10.36, 31.67], [-5.2, 7.94, 31.1], [-2.54, 6.46, 52.9], [-0.72, 4.22, 52.31], [-0.3, 6.69, 51.81], [-2.9, 7.95, 50.86], [-2.3, 5.48, 50.58], [-0.63, 8.09, 49.76], [-4.32, 4.41, 49.29], [-2.62, 6.92, 48.45], [-2.07, 4.48, 48.06], [-0.35, 7.02, 47.19], [-4.13, 3.36, 46.85], [-2.44, 5.87, 45.97], [-1.81, 8.31, 45.55], [-0.11, 5.93, 44.68], [-3.9, 7.16, 44.34], [-2.19, 4.79, 43.44], [-1.65, 7.24, 43.1], [-4.28, 3.63, 42.22], [-3.65, 6.07, 41.8], [-1.95, 8.58, 40.92], [-1.42, 6.14, 40.59], [-4.03, 7.44, 39.69], [-3.49, 5.0, 39.35], [-1.8, 7.51, 38.47], [-1.17, 5.06, 38.05], [-3.79, 6.35, 37.17], [-3.26, 3.91, 36.84], [-1.53, 6.44, 35.98], [-5.31, 2.79, 35.6], [-3.58, 5.29, 34.75], [-2.97, 7.72, 34.34], [-1.31, 5.4, 33.39], [-0.72, 7.86, 33.21], [-3.36, 4.3, 32.2], [-2.75, 6.77, 31.79], [-1.18, 3.98, 30.98], [-6.86, 5.24, 52.9], [-5.04, 3.0, 52.31], [-4.62, 5.47, 51.81], [-7.22, 6.73, 50.86], [-6.62, 4.25, 50.58], [-4.95, 6.86, 49.76], [-4.32, 9.3, 49.29], [-6.94, 5.7, 48.45], [-6.39, 3.26, 48.06], [-4.67, 5.8, 47.19], [-4.13, 8.25, 46.85], [-6.76, 4.65, 45.97], [-6.13, 7.09, 45.55], [-4.43, 4.71, 44.68], [-8.22, 5.93, 44.34], [-6.51, 3.56, 43.44], [-5.97, 6.01, 43.1], [-4.28, 8.52, 42.22], [-7.97, 4.85, 41.8], [-6.27, 7.36, 40.92], [-5.74, 4.92, 40.59], [-8.35, 6.22, 39.69], [-7.81, 3.78, 39.35], [-6.12, 6.29, 38.47], [-5.49, 3.84, 38.05], [-8.11, 5.12, 37.17], [-3.26, 8.79, 36.84], [-5.85, 5.23, 35.98], [-5.32, 7.69, 35.58], [-7.93, 4.08, 34.73], [-7.28, 6.5, 34.28], [-5.59, 4.2, 33.47], [-5.0, 6.66, 33.21], [-3.27, 9.2, 32.3], [-6.94, 5.53, 31.76], [-5.37, 2.99, 31.06], [1.78, 2.79, 52.9], [-9.36, 6.66, 52.31], [-8.94, 9.13, 51.81], [1.42, 4.28, 50.86], [-10.94, 7.92, 50.58], [-9.27, 10.53, 49.76], [-0.0, 0.74, 49.29], [1.7, 3.25, 48.45], [-10.71, 6.93, 48.06], [-8.99, 9.47, 47.19], [-8.45, 11.92, 46.85], [-11.08, 8.31, 45.97], [2.51, 4.64, 45.55], [-8.75, 8.37, 44.68], [0.42, 3.49, 44.34], [-10.83, 7.23, 43.44], [-10.29, 9.68, 43.1], [-8.6, 12.19, 42.22], [0.67, 2.41, 41.8], [2.37, 4.92, 40.92], [-10.06, 8.59, 40.59], [0.29, 3.77, 39.69], [0.83, 1.33, 39.35], [2.52, 3.84, 38.47], [-9.81, 7.5, 38.05], [0.53, 2.68, 37.17], [-11.9, 6.35, 36.84], [-10.18, 8.88, 35.96], [3.33, 5.23, 35.56], [0.71, 1.58, 34.71], [1.32, 4.03, 34.3], [-9.95, 7.85, 33.36], [-9.39, 10.27, 33.18], [-11.96, 6.66, 32.23], [1.41, 3.05, 31.71], [-9.41, 6.88, 30.99], [-2.54, 1.57, 52.9], [3.6, 5.44, 52.31], [-0.3, 1.8, 51.81], [-2.9, 3.06, 50.86], [2.02, 6.7, 50.58], [-0.63, 3.2, 49.76], [-0.0, 5.63, 49.29], [-2.62, 2.03, 48.45], [2.25, 5.7, 48.06], [-0.35, 2.13, 47.19], [0.19, 4.58, 46.85], [1.88, 7.09, 45.97], [-1.81, 3.42, 45.55], [-0.11, 1.04, 44.68], [-3.9, 2.27, 44.34], [2.13, 6.01, 43.44], [-1.65, 2.35, 43.1], [0.04, 4.86, 42.22], [0.67, 7.29, 41.8], [-1.95, 3.69, 40.92], [-1.42, 1.25, 40.59], [-4.03, 2.55, 39.69], [0.83, 6.22, 39.35], [-1.8, 2.62, 38.47], [3.15, 6.28, 38.05], [0.53, 7.57, 37.17], [1.06, 5.13, 36.84], [-1.54, 1.55, 35.96], [-1.0, 4.01, 35.58], [0.71, 6.48, 34.74], [-2.99, 2.82, 34.3], [3.01, 6.63, 33.39], [-0.75, 2.96, 33.2], [0.94, 5.44, 32.21], [-2.86, 1.83, 31.74], [3.11, 5.36, 31.1]], "relaxed_positions_A": [[-4.33, 6.57, 8.36], [-6.49, 7.85, 7.58], [-6.48, 9.14, 9.92], [-8.64, 4.57, 10.04], [-8.64, 6.12, 12.19], [-6.48, 7.66, 12.15], [-6.48, 9.16, 14.33], [-8.64, 10.69, 14.33], [-8.64, 6.11, 16.49], [-6.48, 7.64, 16.49], [-6.48, 9.16, 18.65], [-8.64, 10.69, 18.65], [-8.64, 6.11, 20.81], [-6.48, 7.64, 20.81], [-6.48, 9.16, 22.97], [-8.64, 10.69, 22.97], [-8.73, 6.02, 25.28], [-6.57, 7.58, 25.12], [-6.62, 8.98, 27.32], [-8.63, 10.68, 27.2], [-8.92, 4.27, 30.5], [-7.02, 7.2, 29.35], [-0.01, 6.57, 8.36], [-2.17, 7.85, 7.58], [-2.16, 9.14, 9.92], [-4.32, 4.57, 10.04], [-4.32, 6.12, 12.19], [-2.16, 7.66, 12.15], [-6.48, 3.05, 14.33], [-8.64, 4.58, 14.33], [-4.32, 6.11, 16.49], [-2.16, 7.64, 16.49], [-2.16, 9.16, 18.65], [-8.64, 4.58, 18.65], [-4.32, 6.11, 20.81], [-2.16, 7.64, 20.81], [-6.48, 3.05, 22.97], [-8.64, 4.58, 22.97], [-4.38, 6.13, 25.15], [-2.22, 7.67, 25.12], [-2.33, 9.26, 27.23], [-8.88, 4.49, 27.64], [-3.86, 5.14, 29.99], [-2.31, 7.64, 29.37], [-8.65, 6.57, 8.36], [-10.81, 7.85, 7.58], [-10.8, 9.14, 9.92], [-8.64, 10.68, 10.04], [0.0, 0.01, 12.19], [-10.8, 7.66, 12.15], [-10.8, 9.16, 14.33], [0.0, 4.58, 14.33], [0.0, 0.0, 16.49], [-10.8, 7.64, 16.49], [2.16, 3.05, 18.65], [0.0, 4.58, 18.65], [0.0, 0.0, 20.81], [-10.8, 7.64, 20.81], [-10.8, 9.16, 22.97], [0.0, 4.58, 22.97], [-12.95, 6.14, 25.09], [-10.82, 7.67, 25.13], [2.03, 3.32, 27.07], [-0.08, 4.88, 27.34], [-12.86, 6.2, 29.24], [-11.04, 7.98, 29.25], [-0.01, 0.46, 8.36], [-2.17, 1.74, 7.58], [-2.16, 3.03, 9.92], [0.0, 4.57, 10.04], [0.0, 6.12, 12.19], [-2.16, 1.55, 12.15], [-2.16, 3.05, 14.33], [-4.32, 4.58, 14.33], [0.0, 6.11, 16.49], [-2.16, 1.53, 16.49], [-2.16, 3.05, 18.65], [-4.32, 4.58, 18.65], [0.0, 6.11, 20.81], [-2.16, 1.53, 20.81], [-2.16, 3.05, 22.97], [-4.32, 4.58, 22.97], [-0.02, 6.2, 25.09], [-2.15, 1.56, 25.07], [-2.18, 3.3, 27.02], [-4.42, 4.64, 27.37], [0.26, 6.16, 29.91], [-1.97, 1.75, 29.1], [-6.77, 10.03, 52.9], [-4.96, 7.79, 52.31], [-8.86, 4.15, 51.81], [-11.45, 5.41, 50.86], [-6.53, 9.05, 50.58], [-9.19, 5.55, 49.76], [-8.56, 7.98, 49.29], [-6.85, 10.49, 48.45], [-6.31, 8.06, 48.06], [-8.91, 4.49, 47.19], [-8.37, 6.94, 46.85], [-6.67, 9.44, 45.98], [-10.36, 5.77, 45.56], [-4.35, 9.5, 44.68], [-8.13, 10.73, 44.34], [-6.43, 8.36, 43.44], [-5.89, 10.81, 43.1], [-8.51, 7.21, 42.23], [-7.88, 9.64, 41.8], [-10.51, 6.05, 40.93], [-5.65, 9.72, 40.59], [-8.27, 11.01, 39.69], [-7.73, 8.57, 39.35], [-10.35, 4.97, 38.48], [-5.4, 8.63, 38.05], [-8.03, 9.92, 37.18], [-7.49, 7.48, 36.84], [-5.76, 10.03, 35.92], [-9.56, 6.36, 35.59], [-7.85, 8.86, 34.72], [-7.21, 11.29, 34.25], [-5.53, 8.99, 33.35], [-9.24, 5.28, 32.92], [-7.49, 7.85, 32.23], [-7.23, 10.27, 31.74], [-5.13, 7.73, 31.01], [-2.45, 6.37, 52.9], [-0.64, 4.13, 52.31], [-0.22, 6.6, 51.81], [-2.81, 7.86, 50.86], [-2.21, 5.38, 50.58], [-0.55, 7.99, 49.76], [-4.24, 4.32, 49.29], [-2.53, 6.83, 48.45], [-1.99, 4.39, 48.06], [-0.27, 6.93, 47.19], [-4.05, 3.27, 46.85], [-2.35, 5.78, 45.98], [-1.72, 8.22, 45.56], [-0.03, 5.84, 44.68], [-3.81, 7.06, 44.34], [-2.11, 4.69, 43.44], [-1.57, 7.14, 43.1], [-4.19, 3.54, 42.23], [-3.56, 5.98, 41.8], [-1.87, 8.49, 40.93], [-1.33, 6.05, 40.59], [-3.95, 7.35, 39.69], [-3.41, 4.91, 39.35], [-1.71, 7.42, 38.48], [-1.08, 4.96, 38.05], [-3.71, 6.25, 37.18], [-3.17, 3.81, 36.84], [-1.45, 6.35, 35.96], [-5.23, 2.69, 35.61], [-3.5, 5.21, 34.74], [-2.89, 7.67, 34.33], [-1.18, 5.27, 33.44], [-0.65, 7.76, 33.2], [-3.26, 4.18, 32.2], [-2.65, 6.61, 31.93], [-1.07, 3.86, 30.99], [-6.77, 5.15, 52.9], [-4.96, 2.91, 52.31], [-4.54, 5.38, 51.81], [-7.13, 6.63, 50.86], [-6.53, 4.16, 50.58], [-4.87, 6.77, 49.76], [-4.24, 9.21, 49.29], [-6.85, 5.6, 48.45], [-6.31, 3.17, 48.06], [-4.59, 5.71, 47.19], [-4.05, 8.16, 46.85], [-6.67, 4.56, 45.98], [-6.04, 6.99, 45.56], [-4.35, 4.62, 44.68], [-8.13, 5.84, 44.34], [-6.43, 3.47, 43.44], [-5.89, 5.92, 43.1], [-4.19, 8.43, 42.23], [-7.88, 4.76, 41.8], [-6.19, 7.27, 40.93], [-5.65, 4.83, 40.59], [-8.27, 6.12, 39.69], [-7.73, 3.69, 39.35], [-6.03, 6.19, 38.48], [-5.4, 3.74, 38.05], [-8.03, 5.03, 37.18], [-3.17, 8.7, 36.84], [-5.78, 5.13, 35.93], [-5.24, 7.6, 35.57], [-7.87, 4.02, 34.72], [-7.21, 6.43, 34.26], [-5.52, 4.09, 33.46], [-4.92, 6.56, 33.16], [-3.16, 9.06, 32.03], [-6.85, 5.48, 31.75], [-5.13, 2.92, 31.09], [1.87, 2.7, 52.9], [-9.28, 6.57, 52.31], [-8.86, 9.04, 51.81], [1.51, 4.19, 50.86], [-10.85, 7.83, 50.58], [-9.19, 10.44, 49.76], [0.08, 0.65, 49.29], [1.79, 3.16, 48.45], [-10.63, 6.83, 48.06], [-8.91, 9.37, 47.19], [-8.37, 11.82, 46.85], [-10.99, 8.22, 45.98], [2.6, 4.55, 45.56], [-8.67, 8.28, 44.68], [0.51, 3.4, 44.34], [-10.75, 7.14, 43.44], [-10.21, 9.59, 43.1], [-8.51, 12.1, 42.23], [0.76, 2.31, 41.8], [2.45, 4.82, 40.93], [-9.97, 8.49, 40.59], [0.37, 3.68, 39.69], [0.91, 1.24, 39.35], [2.61, 3.75, 38.48], [-9.72, 7.41, 38.05], [0.61, 2.59, 37.18], [-11.81, 6.26, 36.84], [-10.1, 8.77, 35.94], [3.4, 5.12, 35.58], [0.79, 1.5, 34.73], [1.4, 3.94, 34.3], [-9.88, 7.74, 33.38], [-9.32, 10.17, 33.19], [-11.9, 6.57, 32.24], [1.49, 2.96, 31.71], [-9.44, 6.94, 30.97], [-2.45, 1.48, 52.9], [3.68, 5.35, 52.31], [-0.22, 1.71, 51.81], [-2.81, 2.97, 50.86], [2.11, 6.61, 50.58], [-0.55, 3.1, 49.76], [0.08, 5.54, 49.29], [-2.53, 1.94, 48.45], [2.34, 5.61, 48.06], [-0.27, 2.04, 47.19], [0.27, 4.49, 46.85], [1.97, 7.0, 45.98], [-1.72, 3.33, 45.56], [-0.03, 0.95, 44.68], [-3.81, 2.18, 44.34], [2.21, 5.92, 43.44], [-1.57, 2.26, 43.1], [0.13, 4.76, 42.23], [0.76, 7.2, 41.8], [-1.87, 3.6, 40.93], [-1.33, 1.16, 40.59], [-3.95, 2.46, 39.69], [0.91, 6.13, 39.35], [-1.71, 2.53, 38.48], [3.24, 6.19, 38.05], [0.61, 7.48, 37.18], [1.15, 5.04, 36.84], [-1.46, 1.45, 35.95], [-0.92, 3.91, 35.61], [0.8, 6.4, 34.74], [-2.9, 2.74, 34.33], [3.1, 6.52, 33.42], [-0.67, 2.84, 33.19], [1.0, 5.35, 32.19], [-2.71, 1.73, 31.79], [3.2, 5.27, 31.13]], "largest_force_eV_per_A": 0.03}, "notes_on_the_results": {"warnings": ["Alone, the slab of RuAl₂ has states deep in its gap, as a face that isn't fully reconstructed does. Its bare levels, the dipole and the work may therefore be far from a real surface's, and so may the line-up where the crystals hardly bond.", "In r²SCAN's narrower gaps the two crystals' bands overlap, so charge that passes between them may make the offsets too small.", "The joined cell has rearranged, moving an atom of Ga in GaSb by 2.1 Å, and another search could end elsewhere.", "The crystals have begun to react or mix, and the values include that. These atoms have lost at least half of their shortest bonds to their own crystal, and are bonded to the other: 1 Ga of GaSb (from Sb to Ru) and 1 Sb of GaSb (from Ga to Al)."]}, "run_times": ["structure search with the learned potential PET-MAD and D3 (268 atoms): 325 s on 16 vCPUs (Intel Xeon).", "r²SCAN+rVV10 potentials and edges of a bulk crystal in our DFT code, 2 runs (2 to 6 atoms): 4 to 6 s each on 16 vCPUs (AMD EPYC).", "HSE06 band edges of a bulk crystal in our DFT code, 2 runs (2 to 6 atoms): 8 to 12 s each on 16 vCPUs (AMD EPYC, Intel Xeon).", "r²SCAN+rVV10 relaxation of a slab in our DFT code, 3 runs (88 to 268 atoms): 214 to 2,182 s each on 16 vCPUs (Intel Xeon).", "r²SCAN+rVV10 single point of a slab in our DFT code (268 atoms): 418 s on 60 vCPUs (Intel Xeon).", "r²SCAN+rVV10 single point of a slab in our DFT code, 2 runs (88 to 180 atoms): 145 to 192 s each on 16 vCPUs (Intel Xeon)."]}